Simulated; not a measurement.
{"material": "Pnma GeS(001) on I4/mmm CsAuCl₃(112)", "family": "junctions of semiconductors and insulators", "design": {"substrate": "CsAuCl3", "film": "GeS", "fit": 1}, "method": "One abrupt interface between two stoichiometric slabs in vacuum, at 0 K, with the film strained to the substrate. Indices are on the axes of each space group's standard setting. Each crystal was relaxed beforehand in r²SCAN+rVV10 in VASP. The learned potential PET-MAD ranked its faces and endings, and with D3 chose the arrangement, and but for magnetic metals and some other magnets set the film's thinning and inner displacements and each slab's far face, which DFT holds as they are. r²SCAN+rVV10 in our DFT code (PAW, 480 eV, dipole correction) relaxed up to 6 Å on each side of the interface, and the same atoms of each slab alone, for up to three pairs of endings. The values are those of the pair with the highest work of separation less the cost of its two cuts, which is the potential's less what the bare slabs gain in DFT. Band edges are those of the unstrained bulk crystals in HSE06, plus any spin–orbit shift from r²SCAN in VASP, lined up by the atoms' potentials in each slab's middle, and followed to the interface along any field there.", "check_against_measurements": {"summary": "The valence offsets were compared with published measurements on 103 pairs, whatever face was measured, and the conduction offsets on 40, many of them derived from measured gaps. They were 0.91 and 0.93 eV off (root mean square). Half of the valence offsets were within 0.38 eV, but 19 missed by over 1 eV, and the worst by 3.9 eV. Sorted afterwards, those with a face that is said to be made neutral by a partly filled plane, or with a warning of a field, did no better than predicting no change, and those with a gap of over 6 eV were about 1.2 eV off. The work and the dipole are unchecked. About a fifth of the library was added after this comparison: most of its magnets, ordered alloys and semimetals, every crystal of over 24 atoms, and those with Pr, Nd or a noble gas.", "properties": {"valence offset": {"bar": "missed, with a mean error in a change of 0.92 eV, against a bar of 0.35 and 1.76 for predicting no change", "least_change_taken_as_resolved": "0.95 eV"}, "conduction offset": {"bar": "missed, with a mean error in a change of 0.70 eV, against a bar of 0.35 and 1.42 for predicting no change", "least_change_taken_as_resolved": "0.95 eV"}}}, "known_limit": "Our DFT code often warns that a k-mesh, which is shifted off Γ, lacks the crystal's symmetry. For 107 bulk crystals with that warning, the HSE06 gaps were within 0.1 eV of VASP's. Its effect on the slabs is untested.", "warnings": ["Nothing tests how far the two crystals would react in time, or whether this interface could be grown. Other faces, endings or oxygen contents can give very different values."], "caution": "Some of these results are doubtful; see the notes after them.", "substrate": {"formula": "CsAuCl3", "space_group": "I4/mmm", "lattice_lengths_A": [7.327, 7.327, 10.779], "face": "(112)", "cells_in_the_ending": 1, "outer_planes_before_relaxing": "Cl₂, Cs₂Au₂Cl₂ at 1.7 Å", "on_the_relaxed_bare_face": "each element's outermost atom lies at a depth of 0.0 Å for Cl, 1.5 Å for Au and 1.7 Å for Cs", "hse06_gap_eV": 0.84, "r2scan_rvv10_gap_without_spin_orbit_coupling_eV": 0.47, "spin_orbit_coupling_included": true, "bare_ionisation_energy_eV": 6.49, "bare_electron_affinity_eV": 5.65}, "film": {"formula": "GeS", "space_group": "Pnma", "lattice_lengths_A": [10.519, 3.602, 4.409], "face": "(001)", "cells_in_the_ending": 1, "outer_planes_before_relaxing": "Ge, S₂ at 1.6 Å, Ge at 2.2 Å", "on_the_relaxed_bare_face": "each element's outermost atom lies at a depth of 0.0 Å for Ge and 1.2 Å for S", "note": "The lattice lengths are the unstrained crystal's, and the bare levels the strained film's.", "hse06_gap_eV": 1.69, "r2scan_rvv10_gap_without_spin_orbit_coupling_eV": 1.3, "spin_orbit_coupling_included": true, "bare_ionisation_energy_eV": 5.11, "bare_electron_affinity_eV": 3.42}, "fit": "2 cells of GeS(001) on 1 of CsAuCl₃(112), with [010] along [11-1], in 77.5 Å² and 140 atoms; the film is strained by +3.8% and −1.5% in the plane and −2.6% along its normal", "values": {"valence_offset_eV": 0.95, "conduction_offset_eV": 1.8, "work_of_separation_J_per_m2": 0.19, "shortest_distance_across_A": 3.18, "interface_dipole_eV": -0.43, "alignment": "a broken gap (type III), with the lower conduction edge in CsAuCl₃ and the higher valence edge in GeS"}, "standard_errors": {"valence_offset_eV": 0.2, "conduction_offset_eV": 0.2, "interface_dipole_eV": 0.2}, "definitions": {"valence_offset_eV": "The film's valence edge less the substrate's.", "conduction_offset_eV": "The film's conduction edge less the substrate's.", "work_of_separation_J_per_m2": "The energy to part the interface into two relaxed slabs, with the film still strained.", "shortest_distance_across_A": "The shortest distance between an atom of the substrate and one of the film.", "interface_dipole_eV": "How far joining raises the film's levels against the substrate's, from where a common vacuum level puts them.", "standard_errors": "Rough allowances for tied endings, a field in a slab, charge in r²SCAN's bands or a semimetal's gap on the k-mesh. They aren't statistical, and leave out the method's own error."}, "search": ["the learned potential PET-MAD, with D3's dispersion, relaxed 32 placings, and has a work of separation of 0.24 J/m² for this one", "CsAuCl₃ ends, before relaxing and in one cell of its face, in Cl₂, Cs₂Au₂Cl₂ at 1.7 Å", "GeS ends, before relaxing and in one cell of its face, in Ge, S₂ at 1.6 Å, Ge at 2.2 Å"], "other_endings": [], "bonding": "shortest distance across 3.18 Å (Ge–Cl, the film's atom first); contacts within 1.17 times their covalent radii and 0.7 Å of both atoms' shortest: Ge–Cs 1.3 per nm² at 3.76 Å", "structure": {"cell_A": [[7.476, 0.0, 0.0], [0.0, 10.361, 0.0], [0.0, 0.0, 60.48]], "symbols": "Cl Cl Cs Cs Au Au Cl Cl Cl Cl Cl Cl Cs Cs Au Au Cl Cl Cl Cl Cl Cl Cs Cs Au Au Cl Cl Cl Cl Cl Cl Cs Cs Au Au Cl Cl Cl Cl Cl Cl Cs Cs Au Au Cl Cl Cl Cl Cl Cl Cs Cs Au Au Cl Cl Cl Cl Ge S S Ge Ge S S Ge Ge S S Ge Ge S S Ge Ge S S Ge Ge S S Ge Ge S S Ge Ge S S Ge Ge S S Ge Ge S S Ge Ge S S Ge Ge S S Ge Ge S S Ge Ge S S Ge Ge S S Ge Ge S S Ge Ge S S Ge Ge S S Ge Ge S S Ge Ge S S Ge", "substrate_atoms": 60, "positions_from_the_learned_potential_A": [[2.5, 10.36, 7.5], [6.34, 5.17, 7.47], [0.66, 2.61, 9.2], [0.66, 7.75, 9.2], [4.56, 5.18, 8.93], [4.32, 10.36, 8.96], [4.38, 7.99, 8.97], [4.38, 2.37, 8.96], [2.78, 5.18, 10.41], [6.05, 0.0, 10.55], [6.42, 5.18, 11.15], [2.25, 10.36, 11.22], [4.33, 7.77, 12.82], [4.33, 2.59, 12.82], [0.59, -0.0, 12.82], [0.59, 5.18, 12.82], [0.59, 2.83, 12.82], [0.59, 7.53, 12.82], [6.4, -0.0, 14.42], [2.22, 5.18, 14.52], [2.55, -0.0, 14.86], [5.85, 5.18, 14.95], [0.44, 2.59, 16.55], [0.44, 7.77, 16.55], [4.18, 5.18, 16.55], [4.18, -0.0, 16.55], [4.18, 8.01, 16.55], [4.18, 2.35, 16.55], [2.51, 5.18, 18.16], [5.81, -0.0, 18.25], [6.14, 5.18, 18.59], [1.96, -0.0, 18.69], [4.03, 7.77, 20.29], [4.03, 2.59, 20.29], [0.3, -0.0, 20.29], [0.3, 5.18, 20.29], [0.3, 2.83, 20.29], [0.3, 7.53, 20.29], [6.1, -0.0, 21.89], [1.93, 5.18, 21.98], [2.26, -0.0, 22.33], [5.55, 5.18, 22.42], [0.16, 2.57, 24.03], [0.16, 7.77, 23.99], [3.93, 5.16, 24.07], [3.88, 10.36, 24.02], [3.88, 7.99, 23.97], [3.86, 2.36, 24.04], [2.23, 5.15, 25.65], [5.55, 0.0, 25.69], [5.9, 5.1, 26.25], [1.8, 0.03, 26.51], [3.85, 7.73, 27.43], [3.8, 2.63, 27.69], [0.02, 0.04, 27.98], [0.12, 5.19, 27.9], [0.1, 2.81, 27.98], [0.03, 7.57, 27.75], [5.61, 0.04, 29.35], [1.93, 5.31, 29.43], [0.04, 3.52, 53.01], [5.64, 2.52, 51.77], [0.03, 5.56, 51.73], [5.64, 0.11, 51.27], [5.64, 5.24, 50.16], [0.04, 0.39, 49.72], [5.64, 7.58, 49.57], [0.03, 2.76, 49.01], [0.03, 7.88, 48.0], [5.64, 2.4, 47.46], [0.03, 5.54, 47.33], [5.64, 0.06, 46.81], [5.64, 5.24, 45.77], [0.03, 0.35, 45.24], [5.64, 7.6, 45.18], [0.03, 2.71, 44.67], [0.03, 7.9, 43.61], [5.64, 2.42, 43.1], [0.03, 5.54, 43.04], [5.64, 0.06, 42.52], [5.64, 5.24, 41.47], [0.03, 0.35, 40.95], [5.64, 7.6, 40.89], [0.03, 2.71, 40.37], [0.03, 7.9, 39.32], [5.64, 2.42, 38.81], [0.03, 5.54, 38.75], [5.64, 0.06, 38.22], [5.64, 5.24, 37.18], [0.03, 0.37, 36.67], [5.64, 7.57, 36.59], [0.02, 2.71, 35.97], [0.02, 7.9, 34.98], [5.63, 2.38, 34.42], [0.01, 5.56, 34.29], [5.63, 0.02, 33.81], [5.65, 5.31, 32.71], [0.04, 0.4, 32.32], [5.64, 7.7, 32.16], [0.09, 8.74, 30.98], [3.77, 3.52, 53.01], [1.9, 2.52, 51.77], [3.77, 5.56, 51.73], [1.9, 0.11, 51.27], [1.9, 5.24, 50.16], [3.78, 0.39, 49.72], [1.9, 7.58, 49.57], [3.77, 2.76, 49.01], [3.77, 7.88, 48.0], [1.9, 2.4, 47.46], [3.77, 5.54, 47.33], [1.9, 0.06, 46.81], [1.9, 5.24, 45.77], [3.77, 0.35, 45.24], [1.9, 7.6, 45.18], [3.77, 2.71, 44.67], [3.76, 7.9, 43.61], [1.9, 2.42, 43.1], [3.77, 5.54, 43.04], [1.9, 0.06, 42.52], [1.9, 5.24, 41.47], [3.77, 0.35, 40.95], [1.9, 7.6, 40.89], [3.77, 2.71, 40.37], [3.76, 7.9, 39.32], [1.9, 2.42, 38.81], [3.77, 5.54, 38.75], [1.9, 0.06, 38.22], [1.9, 5.24, 37.18], [3.77, 0.36, 36.68], [1.9, 7.57, 36.53], [3.77, 2.71, 35.98], [3.78, 7.9, 34.97], [1.9, 2.41, 34.44], [3.83, 5.55, 34.31], [1.89, 0.05, 33.87], [1.93, 5.32, 32.72], [3.73, 0.35, 32.28], [1.9, 7.7, 32.45], [3.67, 8.64, 31.06]], "relaxed_positions_A": [[2.5, 10.36, 7.5], [6.34, 5.17, 7.47], [0.66, 2.61, 9.2], [0.66, 7.75, 9.2], [4.56, 5.18, 8.93], [4.32, 10.36, 8.96], [4.38, 7.99, 8.97], [4.38, 2.37, 8.96], [2.78, 5.18, 10.41], [6.05, 0.0, 10.55], [6.42, 5.18, 11.15], [2.25, 10.36, 11.22], [4.33, 7.77, 12.82], [4.33, 2.59, 12.82], [0.59, 0.0, 12.82], [0.59, 5.18, 12.82], [0.59, 2.83, 12.82], [0.59, 7.53, 12.82], [6.4, 0.0, 14.42], [2.22, 5.18, 14.52], [2.55, 0.0, 14.86], [5.85, 5.18, 14.95], [0.44, 2.59, 16.55], [0.44, 7.77, 16.55], [4.18, 5.18, 16.55], [4.18, 0.0, 16.55], [4.18, 8.01, 16.55], [4.18, 2.35, 16.55], [2.51, 5.18, 18.16], [5.81, 0.0, 18.25], [6.14, 5.18, 18.59], [1.96, 0.0, 18.69], [4.03, 7.77, 20.29], [4.03, 2.59, 20.29], [0.3, 0.0, 20.29], [0.3, 5.18, 20.29], [0.3, 2.83, 20.29], [0.3, 7.53, 20.29], [6.1, 0.0, 21.89], [1.93, 5.18, 21.98], [2.26, 0.0, 22.33], [5.55, 5.18, 22.42], [0.16, 2.58, 24.05], [0.16, 7.77, 24.01], [3.91, 5.17, 24.04], [3.89, 10.36, 24.0], [3.89, 7.98, 23.97], [3.87, 2.37, 24.03], [2.23, 5.16, 25.63], [5.55, 0.0, 25.65], [5.89, 5.1, 26.24], [1.79, 0.04, 26.44], [3.83, 7.75, 27.49], [3.79, 2.62, 27.76], [-0.0, 0.03, 27.9], [0.11, 5.2, 27.84], [0.09, 2.82, 27.93], [0.05, 7.57, 27.69], [5.62, 0.02, 29.27], [1.85, 5.31, 29.39], [0.04, 3.52, 52.97], [5.65, 2.52, 51.74], [0.04, 5.56, 51.7], [5.65, 0.1, 51.23], [5.65, 5.24, 50.13], [0.05, 0.39, 49.69], [5.65, 7.58, 49.53], [0.04, 2.75, 48.98], [0.04, 7.88, 47.97], [5.65, 2.4, 47.42], [0.04, 5.54, 47.3], [5.65, 0.06, 46.78], [5.65, 5.24, 45.73], [0.04, 0.35, 45.21], [5.64, 7.6, 45.15], [0.04, 2.71, 44.63], [0.04, 7.9, 43.58], [5.64, 2.42, 43.07], [0.04, 5.54, 43.01], [5.65, 0.06, 42.48], [5.65, 5.24, 41.44], [0.04, 0.35, 40.91], [5.64, 7.6, 40.85], [0.04, 2.71, 40.34], [0.04, 7.9, 39.29], [5.64, 2.42, 38.78], [0.04, 5.54, 38.71], [5.65, 0.06, 38.19], [5.65, 5.24, 37.15], [0.04, 0.37, 36.63], [5.66, 7.58, 36.56], [0.03, 2.71, 35.97], [0.04, 7.92, 34.98], [5.64, 2.4, 34.4], [0.02, 5.53, 34.34], [5.65, 0.04, 33.85], [5.65, 5.28, 32.77], [0.06, 0.38, 32.31], [5.65, 7.72, 32.27], [0.11, 8.67, 31.08], [3.78, 3.52, 52.97], [1.91, 2.52, 51.74], [3.78, 5.56, 51.7], [1.91, 0.1, 51.23], [1.91, 5.24, 50.13], [3.78, 0.39, 49.69], [1.91, 7.58, 49.53], [3.78, 2.75, 48.98], [3.78, 7.88, 47.97], [1.91, 2.4, 47.42], [3.78, 5.54, 47.3], [1.91, 0.06, 46.78], [1.91, 5.24, 45.73], [3.78, 0.35, 45.21], [1.91, 7.6, 45.15], [3.78, 2.71, 44.63], [3.77, 7.9, 43.58], [1.91, 2.42, 43.07], [3.78, 5.54, 43.01], [1.91, 0.06, 42.48], [1.91, 5.24, 41.44], [3.78, 0.35, 40.91], [1.91, 7.6, 40.85], [3.78, 2.71, 40.34], [3.77, 7.9, 39.29], [1.91, 2.42, 38.78], [3.78, 5.54, 38.71], [1.91, 0.06, 38.19], [1.91, 5.24, 37.15], [3.78, 0.36, 36.63], [1.91, 7.58, 36.52], [3.78, 2.71, 35.98], [3.79, 7.92, 34.98], [1.91, 2.42, 34.41], [3.82, 5.54, 34.37], [1.9, 0.06, 33.89], [1.93, 5.3, 32.8], [3.75, 0.35, 32.28], [1.91, 7.71, 32.53], [3.69, 8.63, 31.14]], "largest_force_eV_per_A": 0.021}, "notes_on_the_results": {"warnings": ["In r²SCAN's narrower gaps the two crystals' bands overlap, so charge that passes between them may make the offsets too small."]}, "run_times": ["structure search with the learned potential PET-MAD and D3 (140 atoms): 382 s on 16 vCPUs (AMD EPYC).", "r²SCAN+rVV10 potentials and edges of a bulk crystal in our DFT code, 2 runs (8 to 10 atoms): 6 to 8 s each on 16 vCPUs (AMD EPYC, Intel Xeon).", "HSE06 band edges of a bulk crystal in our DFT code, 2 runs (8 to 10 atoms): 6 to 12 s each on 16 vCPUs (AMD EPYC).", "r²SCAN+rVV10 relaxation of a slab in our DFT code, 3 runs (60 to 140 atoms): 98 to 671 s each on 16 vCPUs (Intel Xeon).", "r²SCAN+rVV10 single point of a slab in our DFT code, 3 runs (60 to 140 atoms): 42 to 214 s each on 16 vCPUs (AMD EPYC, Intel Xeon)."]}